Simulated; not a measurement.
{"series": "The ideal strength of zinc-blende InP in shear on (1 1 1) along [1 1 -2], by pressure", "what_changes": "the hydrostatic pressure", "about": "These values are gathered from the members' own records, and the series may have further members that aren't given here. A pair of members is compared in the methods that have both. The methods disagree on it if two put it in opposite orders, each by more than any stated margin, and it's otherwise too close to tell if one is within that margin. Signs are counted likewise. A percentage is null where the mean size is within the margin. Agreement between methods doesn't show that they're right.", "quantities": [{"quantity": "the peak stress, in GPa", "methods_and_checks": [{"for": ["-2 GPa", "4 GPa", "8 GPa"], "about": "The ideal strength is the first peak of the true stress against the engineering strain, along a path that keeps the cell's periodicity and the symmetry that the load leaves. It is an upper bound for a crystal with no defects, and real ones usually fail far below it. Each functional followed its own path in VASP 6.6.1 (a patched build), but any value of HSE06's is an estimate from a single point. Values of this sort haven't been checked against measurements."}, {"for": ["0 GPa"], "about": "The ideal strength is the first peak of the true stress against the engineering strain, along a path that keeps the cell's periodicity and the symmetry that the load leaves. It is an upper bound for a crystal with no defects, and real ones usually fail far below it. Each functional followed its own path in VASP 6.6.1 (a patched build), but any value of HSE06's is an estimate from a single point. On the cases calculated so far, the main method missed its check against published measurements, most of them taken from abstracts or at second hand: a crystal's lowest limit in shear differed from the stress at an indenter's first pop-in by 38% (1.9 GPa) at the median of 22 crystals, and was the higher in 12, and the order was right in 83% of the pairs whose measurements differ by over 30%."}], "members": [{"member": "-2 GPa", "note": "The peak is far out, so a distortion that the path forbids may well set in much earlier.", "r2SCAN": 5.17, "PBEsol": 4.37, "RPBE": 4.76, "HSE06": 5.86}, {"member": "0 GPa", "r2SCAN": 4.73, "PBEsol": 3.98, "RPBE": 4.41, "HSE06": 5.23}, {"member": "4 GPa", "r2SCAN": 3.88, "PBEsol": 3.25, "RPBE": 3.64, "HSE06": 4.47}, {"member": "8 GPa", "note": "HSE06's estimate is rough, since on its coarser k-mesh the same estimate of r²SCAN's own stress is 6% off.", "r2SCAN": 3.14, "PBEsol": 2.57, "RPBE": 2.93, "HSE06": 3.68}], "agreement": {"margin": 0.2, "all methods": {"on_each_member's_sign": {"agree": 4, "disagree": 0}, "on_each_pair's_order": {"agree": 6, "disagree": 0}}, "PBEsol against r2SCAN": {"on_each_member's_sign": {"agree": 4, "disagree": 0}, "on_each_pair's_order": {"agree": 6, "disagree": 0}, "mean_difference": -0.688, "mean_absolute_difference_as_percent_of_the_mean_size": 16.3, "mean_absolute_difference_in_changes_between_members_as_percent_of_their_mean_size": 11.7}, "RPBE against r2SCAN": {"on_each_member's_sign": {"agree": 4, "disagree": 0}, "on_each_pair's_order": {"agree": 6, "disagree": 0}, "mean_difference": -0.295, "mean_absolute_difference_as_percent_of_the_mean_size": 7.0, "mean_absolute_difference_in_changes_between_members_as_percent_of_their_mean_size": 9.8}, "HSE06 against r2SCAN": {"on_each_member's_sign": {"agree": 4, "disagree": 0}, "on_each_pair's_order": {"agree": 6, "disagree": 0}, "mean_difference": 0.58, "mean_absolute_difference_as_percent_of_the_mean_size": 13.7, "mean_absolute_difference_in_changes_between_members_as_percent_of_their_mean_size": 8.9}}}, {"quantity": "the strain at the peak, in per cent", "methods_and_checks": [{"for": ["-2 GPa", "4 GPa", "8 GPa"], "about": "The ideal strength is the first peak of the true stress against the engineering strain, along a path that keeps the cell's periodicity and the symmetry that the load leaves. It is an upper bound for a crystal with no defects, and real ones usually fail far below it. Each functional followed its own path in VASP 6.6.1 (a patched build), but any value of HSE06's is an estimate from a single point. Values of this sort haven't been checked against measurements."}, {"for": ["0 GPa"], "about": "The ideal strength is the first peak of the true stress against the engineering strain, along a path that keeps the cell's periodicity and the symmetry that the load leaves. It is an upper bound for a crystal with no defects, and real ones usually fail far below it. Each functional followed its own path in VASP 6.6.1 (a patched build), but any value of HSE06's is an estimate from a single point. On the cases calculated so far, the main method missed its check against published measurements, most of them taken from abstracts or at second hand: a crystal's lowest limit in shear differed from the stress at an indenter's first pop-in by 38% (1.9 GPa) at the median of 22 crystals, and was the higher in 12, and the order was right in 83% of the pairs whose measurements differ by over 30%."}], "members": [{"member": "-2 GPa", "note": "The peak is far out, so a distortion that the path forbids may well set in much earlier.", "r2SCAN": 42.0, "PBEsol": 35.0, "RPBE": 42.0}, {"member": "0 GPa", "r2SCAN": 38.5, "PBEsol": 31.5, "RPBE": 38.5}, {"member": "4 GPa", "r2SCAN": 31.5, "PBEsol": 28.0, "RPBE": 31.5}, {"member": "8 GPa", "note": "HSE06's estimate is rough, since on its coarser k-mesh the same estimate of r²SCAN's own stress is 6% off.", "r2SCAN": 28.0, "PBEsol": 24.5, "RPBE": 28.0}], "agreement": {"margin": 2.0, "all methods": {"on_each_member's_sign": {"agree": 4, "disagree": 0}, "on_each_pair's_order": {"agree": 6, "disagree": 0}}, "PBEsol against r2SCAN": {"on_each_member's_sign": {"agree": 4, "disagree": 0}, "on_each_pair's_order": {"agree": 6, "disagree": 0}, "mean_difference": -5.25, "mean_absolute_difference_as_percent_of_the_mean_size": 15.0, "mean_absolute_difference_in_changes_between_members_as_percent_of_their_mean_size": 28.6}, "RPBE against r2SCAN": {"on_each_member's_sign": {"agree": 4, "disagree": 0}, "on_each_pair's_order": {"agree": 6, "disagree": 0}, "mean_difference": 0.0, "mean_absolute_difference_as_percent_of_the_mean_size": 0.0, "mean_absolute_difference_in_changes_between_members_as_percent_of_their_mean_size": 0.0}}}]}